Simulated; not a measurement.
{"material": "Fm-3m CaO(100) on P4₂/mnm MgTa₂O₆(100)", "family": "junctions of semiconductors and insulators", "design": {"substrate": "MgTa2O6", "film": "CaO", "fit": 1}, "method": "One abrupt interface between two stoichiometric slabs in vacuum, at 0 K, with the film strained to the substrate. Indices are on the axes of each space group's standard setting. Each crystal was relaxed beforehand in r²SCAN+rVV10 in VASP. The learned potential PET-MAD ranked its faces and endings, and with D3 chose the arrangement, and but for magnetic metals and some other magnets set the film's thinning and inner displacements and each slab's far face, which DFT holds as they are. r²SCAN+rVV10 in our DFT code (PAW, 480 eV, dipole correction) relaxed up to 6 Å on each side of the interface, and the same atoms of each slab alone, for up to three pairs of endings. The values are those of the pair with the highest work of separation less the cost of its two cuts, which is the potential's less what the bare slabs gain in DFT. Band edges are those of the unstrained bulk crystals in HSE06, plus any spin–orbit shift from r²SCAN in VASP, lined up by the atoms' potentials in each slab's middle, and followed to the interface along any field there.", "check_against_measurements": {"summary": "The valence offsets were compared with published measurements on 103 pairs, whatever face was measured, and the conduction offsets on 40, many of them derived from measured gaps. They were 0.91 and 0.93 eV off (root mean square). Half of the valence offsets were within 0.38 eV, but 19 missed by over 1 eV, and the worst by 3.9 eV. Sorted afterwards, those with a face that is said to be made neutral by a partly filled plane, or with a warning of a field, did no better than predicting no change, and those with a gap of over 6 eV were about 1.2 eV off. The work and the dipole are unchecked. About a fifth of the library was added after this comparison: most of its magnets, ordered alloys and semimetals, every crystal of over 24 atoms, and those with Pr, Nd or a noble gas.", "properties": {"valence offset": {"bar": "missed, with a mean error in a change of 0.92 eV, against a bar of 0.35 and 1.76 for predicting no change", "least_change_taken_as_resolved": "0.95 eV"}, "conduction offset": {"bar": "missed, with a mean error in a change of 0.70 eV, against a bar of 0.35 and 1.42 for predicting no change", "least_change_taken_as_resolved": "0.95 eV"}}}, "known_limit": "Our DFT code often warns that a k-mesh, which is shifted off Γ, lacks the crystal's symmetry. For 107 bulk crystals with that warning, the HSE06 gaps were within 0.1 eV of VASP's. Its effect on the slabs is untested.", "warnings": ["Nothing tests how far the two crystals would react in time, or whether this interface could be grown. Other faces, endings or oxygen contents can give very different values."], "caution": "Some of these results are doubtful; see the notes after them.", "substrate": {"formula": "MgTa2O6", "space_group": "P4_2/mnm", "lattice_lengths_A": [4.706, 4.706, 9.176], "face": "(100)", "cells_in_the_ending": 1, "outer_planes_before_relaxing": "O₃, MgTa₂ at 1.0 Å, O₃ at 1.9 Å, O₃ at 2.4 Å", "on_the_relaxed_bare_face": "each element's outermost atom lies at a depth of 0.0 Å for O, 1.0 Å for Mg and 1.1 Å for Ta", "hse06_gap_eV": 4.44, "r2scan_rvv10_gap_without_spin_orbit_coupling_eV": 3.41, "spin_orbit_coupling_included": true, "bare_ionisation_energy_eV": 9.03, "bare_electron_affinity_eV": 4.58}, "film": {"formula": "CaO", "space_group": "Fm-3m", "lattice_lengths_A": [4.793, 4.793, 4.793], "face": "(100)", "cells_in_the_ending": 1, "outer_planes_before_relaxing": "CaO, CaO at 2.4 Å", "on_the_relaxed_bare_face": "each element's outermost atom lies at a depth of 0.0 Å for Ca and 0.0 Å for O", "note": "The lattice lengths are the unstrained crystal's, and the bare levels the strained film's.", "hse06_gap_eV": 5.31, "r2scan_rvv10_gap_without_spin_orbit_coupling_eV": 4.16, "spin_orbit_coupling_included": false, "bare_ionisation_energy_eV": 4.92, "bare_electron_affinity_eV": -0.39}, "fit": "4 cells of CaO(100) on 1 of MgTa₂O₆(100), with [001] along [010], in 43.2 Å² and 136 atoms; the film is strained by −1.8% and −4.3% in the plane and +1.8% along its normal", "values": {"valence_offset_eV": 3.61, "conduction_offset_eV": 4.48, "work_of_separation_J_per_m2": 0.4, "shortest_distance_across_A": 2.61, "interface_dipole_eV": -0.49, "alignment": "staggered (type II), with the lower conduction edge in MgTa₂O₆ and the higher valence edge in CaO"}, "standard_errors": {"valence_offset_eV": 0.2, "conduction_offset_eV": 0.2, "interface_dipole_eV": 0.2}, "definitions": {"valence_offset_eV": "The film's valence edge less the substrate's.", "conduction_offset_eV": "The film's conduction edge less the substrate's.", "work_of_separation_J_per_m2": "The energy to part the interface into two relaxed slabs, with the film still strained.", "shortest_distance_across_A": "The shortest distance between an atom of the substrate and one of the film.", "interface_dipole_eV": "How far joining raises the film's levels against the substrate's, from where a common vacuum level puts them.", "standard_errors": "Rough allowances for tied endings, a field in a slab, charge in r²SCAN's bands or a semimetal's gap on the k-mesh. They aren't statistical, and leave out the method's own error."}, "search": ["the learned potential PET-MAD, with D3's dispersion, relaxed 32 placings, and has a work of separation of 0.73 J/m² for this one", "MgTa₂O₆ ends, before relaxing and in one cell of its face, in O₃, MgTa₂ at 1.0 Å, O₃ at 1.9 Å, O₃ at 2.4 Å", "CaO ends, before relaxing and in one cell of its face, in CaO, CaO at 2.4 Å"], "other_endings": [], "bonding": "shortest distance across 2.61 Å (Ca–O, the film's atom first); contacts within 1.17 times their covalent radii and 0.7 Å of both atoms' shortest: Ca–O 4.6 per nm² at 2.61 Å", "structure": {"cell_A": [[4.706, 0.0, 0.0], [0.0, 9.176, 0.0], [0.0, 0.0, 51.84]], "symbols": "O O O Mg Ta Ta O O O O O O Mg Ta Ta O O O O O O Mg Ta Ta O O O O O O Mg Ta Ta O O O O O O Mg Ta Ta O O O O O O Mg Ta Ta O O O O O O Mg Ta Ta O O O O O O Mg Ta Ta O O O Ca O Ca O Ca O Ca O Ca O Ca O Ca O Ca O Ca O Ca O Ca O Ca O Ca O Ca O Ca O Ca O Ca O Ca O Ca O Ca O Ca O Ca O Ca O Ca O Ca O Ca O Ca O Ca O Ca O Ca O Ca O Ca O", "substrate_atoms": 72, "positions_from_the_learned_potential_A": [[2.82, 6.27, 6.79], [2.83, 2.91, 6.79], [3.13, 9.18, 6.92], [2.35, 4.59, 7.77], [2.46, 1.53, 7.9], [2.46, 7.65, 7.89], [1.21, 9.17, 8.51], [1.24, 2.95, 8.75], [1.24, 6.23, 8.75], [3.69, 7.59, 9.3], [3.69, 1.59, 9.3], [3.74, 4.59, 9.34], [0.04, 9.17, 10.18], [0.01, 6.11, 10.21], [0.01, 3.07, 10.21], [0.9, 4.59, 11.1], [0.94, 1.61, 11.15], [0.94, 7.57, 11.15], [3.28, 6.2, 11.62], [3.28, 2.98, 11.62], [3.24, 0.0, 11.67], [2.35, 4.59, 12.57], [2.35, 1.54, 12.57], [2.35, 7.64, 12.57], [1.46, 0.0, 13.46], [1.4, 2.98, 13.52], [1.4, 6.19, 13.52], [3.76, 7.57, 13.97], [3.76, 1.6, 13.97], [3.81, 4.59, 14.02], [0.0, 0.0, 14.92], [0.0, 6.13, 14.92], [0.0, 3.05, 14.92], [0.9, 4.59, 15.82], [0.95, 1.6, 15.87], [0.95, 7.57, 15.87], [3.3, 6.19, 16.32], [3.3, 2.98, 16.32], [3.25, 0.0, 16.38], [2.35, 4.59, 17.27], [2.35, 1.54, 17.27], [2.35, 7.64, 17.27], [1.46, 0.0, 18.17], [1.4, 2.98, 18.22], [1.4, 6.19, 18.22], [3.76, 7.57, 18.67], [3.76, 1.6, 18.67], [3.81, 4.59, 18.73], [0.0, 0.0, 19.62], [0.0, 6.13, 19.62], [0.0, 3.05, 19.62], [0.87, 4.59, 20.56], [0.92, 1.6, 20.62], [0.92, 7.57, 20.62], [3.29, 6.19, 21.08], [3.29, 2.99, 21.08], [3.25, 0.0, 21.1], [2.37, 4.59, 21.99], [2.36, 1.52, 21.96], [2.36, 7.66, 21.96], [1.42, 0.0, 22.91], [1.36, 2.99, 22.92], [1.36, 6.19, 22.92], [3.62, 7.55, 23.45], [3.62, 1.63, 23.44], [3.56, 4.59, 23.7], [4.67, 0.0, 24.42], [0.08, 6.12, 24.28], [0.08, 3.06, 24.28], [0.82, 4.59, 25.22], [0.37, 1.72, 25.49], [0.37, 7.45, 25.49], [2.19, 2.3, 45.05], [4.54, 2.3, 45.01], [4.55, 2.3, 42.64], [2.19, 2.3, 42.62], [2.19, 2.3, 40.21], [4.54, 2.3, 40.21], [4.54, 2.3, 37.77], [2.19, 2.3, 37.77], [2.19, 2.3, 35.33], [4.54, 2.3, 35.33], [4.54, 2.3, 32.89], [2.19, 2.3, 32.89], [2.19, 2.31, 30.45], [4.55, 2.3, 30.52], [4.56, 2.28, 27.98], [2.21, 2.3, 28.14], [2.19, 6.89, 45.05], [4.54, 6.89, 45.01], [4.55, 6.89, 42.64], [2.19, 6.89, 42.62], [2.19, 6.89, 40.21], [4.54, 6.89, 40.21], [4.54, 6.89, 37.77], [2.19, 6.89, 37.77], [2.19, 6.89, 35.33], [4.54, 6.89, 35.33], [4.54, 6.89, 32.89], [2.19, 6.89, 32.89], [2.19, 6.88, 30.45], [4.55, 6.89, 30.52], [4.56, 6.91, 27.98], [2.21, 6.89, 28.14], [4.54, 4.59, 45.05], [2.19, 4.59, 45.01], [2.19, 4.6, 42.64], [4.54, 4.6, 42.62], [4.54, 4.6, 40.21], [2.19, 4.6, 40.21], [2.19, 4.6, 37.77], [4.54, 4.6, 37.77], [4.54, 4.6, 35.33], [2.19, 4.6, 35.33], [2.19, 4.6, 32.89], [4.54, 4.6, 32.89], [4.54, 4.6, 30.42], [2.18, 4.6, 30.5], [2.17, 4.6, 27.99], [4.51, 4.6, 28.11], [4.54, 0.01, 45.05], [2.19, 0.01, 45.01], [2.19, 0.01, 42.64], [4.54, 0.01, 42.62], [4.54, 0.01, 40.21], [2.19, 0.01, 40.21], [2.19, 0.01, 37.77], [4.54, 0.01, 37.77], [4.54, 0.01, 35.33], [2.19, 0.01, 35.33], [2.19, 0.01, 32.89], [4.54, 0.01, 32.89], [4.54, 0.01, 30.46], [2.18, 0.01, 30.52], [2.17, 0.01, 28.07], [4.52, 0.01, 28.18]], "relaxed_positions_A": [[2.82, 6.27, 6.79], [2.83, 2.91, 6.79], [3.13, 9.18, 6.92], [2.35, 4.59, 7.77], [2.46, 1.53, 7.9], [2.46, 7.65, 7.89], [1.21, 9.17, 8.51], [1.24, 2.95, 8.75], [1.24, 6.23, 8.75], [3.69, 7.59, 9.3], [3.69, 1.59, 9.3], [3.74, 4.59, 9.34], [0.04, 9.17, 10.18], [0.01, 6.11, 10.21], [0.01, 3.07, 10.21], [0.9, 4.59, 11.1], [0.94, 1.61, 11.15], [0.94, 7.57, 11.15], [3.28, 6.2, 11.62], [3.28, 2.98, 11.62], [3.24, 0.0, 11.67], [2.35, 4.59, 12.57], [2.35, 1.54, 12.57], [2.35, 7.64, 12.57], [1.46, 0.0, 13.46], [1.4, 2.98, 13.52], [1.4, 6.19, 13.52], [3.76, 7.57, 13.97], [3.76, 1.6, 13.97], [3.81, 4.59, 14.02], [0.0, 0.0, 14.92], [0.0, 6.13, 14.92], [0.0, 3.05, 14.92], [0.9, 4.59, 15.82], [0.95, 1.6, 15.87], [0.95, 7.57, 15.87], [3.3, 6.19, 16.32], [3.3, 2.98, 16.32], [3.25, 0.0, 16.38], [2.35, 4.59, 17.27], [2.35, 1.54, 17.27], [2.35, 7.64, 17.27], [1.46, 0.0, 18.17], [1.4, 2.98, 18.22], [1.4, 6.19, 18.22], [3.76, 7.57, 18.67], [3.76, 1.6, 18.67], [3.81, 4.59, 18.73], [0.0, 0.0, 19.62], [0.0, 6.13, 19.62], [0.0, 3.05, 19.62], [0.89, 4.59, 20.53], [0.94, 1.61, 20.58], [0.94, 7.57, 20.58], [3.3, 6.19, 21.06], [3.3, 2.99, 21.06], [3.25, 0.0, 21.09], [2.38, 4.59, 22.01], [2.37, 1.52, 21.98], [2.37, 7.66, 21.98], [1.41, 0.0, 22.89], [1.33, 2.98, 22.89], [1.33, 6.2, 22.89], [3.62, 7.54, 23.44], [3.62, 1.63, 23.44], [3.56, 4.59, 23.72], [4.68, 0.0, 24.47], [0.1, 6.11, 24.3], [0.1, 3.07, 24.3], [0.94, 4.59, 25.16], [0.42, 1.72, 25.47], [0.42, 7.46, 25.47], [2.18, 2.3, 44.97], [4.53, 2.3, 44.92], [4.53, 2.3, 42.55], [2.18, 2.3, 42.54], [2.18, 2.3, 40.12], [4.53, 2.3, 40.12], [4.53, 2.3, 37.68], [2.18, 2.3, 37.68], [2.18, 2.3, 35.24], [4.53, 2.3, 35.24], [4.53, 2.3, 32.8], [2.18, 2.3, 32.8], [2.18, 2.31, 30.38], [4.54, 2.31, 30.38], [4.55, 2.28, 27.95], [2.21, 2.3, 28.02], [2.18, 6.89, 44.97], [4.53, 6.89, 44.92], [4.53, 6.89, 42.55], [2.18, 6.89, 42.54], [2.18, 6.89, 40.12], [4.53, 6.89, 40.12], [4.53, 6.89, 37.68], [2.18, 6.89, 37.68], [2.18, 6.89, 35.24], [4.53, 6.89, 35.24], [4.53, 6.89, 32.8], [2.18, 6.89, 32.8], [2.18, 6.88, 30.38], [4.54, 6.88, 30.38], [4.55, 6.91, 27.95], [2.21, 6.89, 28.02], [4.53, 4.59, 44.97], [2.18, 4.59, 44.92], [2.18, 4.6, 42.55], [4.53, 4.6, 42.54], [4.53, 4.6, 40.12], [2.18, 4.6, 40.12], [2.18, 4.6, 37.68], [4.53, 4.6, 37.68], [4.53, 4.6, 35.24], [2.18, 4.6, 35.24], [2.18, 4.6, 32.8], [4.53, 4.6, 32.8], [4.52, 4.6, 30.36], [2.17, 4.59, 30.35], [2.16, 4.59, 27.92], [4.49, 4.59, 27.93], [4.53, 0.0, 44.97], [2.18, 0.0, 44.92], [2.18, 0.01, 42.55], [4.53, 0.01, 42.54], [4.53, 0.01, 40.12], [2.18, 0.01, 40.12], [2.18, 0.01, 37.68], [4.53, 0.01, 37.68], [4.53, 0.01, 35.24], [2.18, 0.01, 35.24], [2.18, 0.01, 32.8], [4.53, 0.01, 32.8], [4.52, 0.01, 30.39], [2.17, 0.01, 30.37], [2.16, 0.01, 28.0], [4.5, 0.01, 28.04]], "largest_force_eV_per_A": 0.029}, "notes_on_the_results": {"warnings": ["In the slab of CaO, the elements' potentials have shifted from the bulk's by amounts that differ by 0.31 eV, and their mean places its edges.", "In r²SCAN's narrower gaps the two crystals' bands overlap, so charge that passes between them may make the offsets too small."]}, "run_times": ["structure search with the learned potential PET-MAD and D3 (136 atoms): 238 s on 16 vCPUs (Intel Xeon).", "r²SCAN+rVV10 potentials and edges of a bulk crystal in our DFT code, 2 runs (2 to 18 atoms): 4 to 7 s each on 16 vCPUs (AMD EPYC).", "HSE06 band edges of a bulk crystal in our DFT code, 2 runs (2 to 18 atoms): 9 to 15 s each on 16 vCPUs (AMD EPYC, Intel Xeon).", "r²SCAN+rVV10 relaxation of a slab in our DFT code, 3 runs (64 to 136 atoms): 42 to 409 s each on 16 vCPUs (AMD EPYC).", "r²SCAN+rVV10 single point of a slab in our DFT code, 3 runs (64 to 136 atoms): 24 to 138 s each on 16 vCPUs (AMD EPYC)."]}